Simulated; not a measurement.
{"formula": "Gd2Ir2Cu", "space_group": "Immm", "property": "plasma frequency and Fermi velocity", "method": {"name": "r²SCAN", "program": "The DFT code and BoltzTraP2 26.3.1", "known_error": "In our tests on 28 metals, its plasma frequencies missed the measured ones by 13% in the median and were mostly too high, most of all in the magnets Fe and FeSn, at 1.7 and 2.6 times the measured."}, "notes": ["BoltzTraP2 interpolated the bands from 911 irreducible k-points. The sums over the Fermi surface are at 300 K, without spin–orbit coupling. The plasma frequency is Drude's, unscreened. All electrons are taken to have one mean free path λ, which isn't calculated. Correlations that make electrons heavier are left out.", "These are the figures of the magnetic order that is given, and can change much with that order.", "The remaining notes are on the crystal's structure and ground state.", "r²SCAN can choose the wrong magnetic order in a metal."], "structure": {"cell": {"a": 4.199, "b": 5.697, "c": 8.258}, "sites": [["Gd", "4i", 0, 0, 0.2969], ["Ir", "4g", 0, 0.2654, 0], ["Cu", "2b", 0, 0.5, 0.5]], "relaxed_in": "r²SCAN", "starting_structure": "a guess, made by putting other elements into another crystal's structure, and relaxing or resizing it with learned potentials"}, "values": {"plasma_frequency_eV": 3.91, "rms_fermi_velocity_1e5_m_per_s": 4.66, "resistivity_times_mean_free_path_1e-16_ohm_m2": 16.5, "lowest_plasma_frequency_eV": 3.81, "highest_plasma_frequency_eV": 4.07, "resistivity_times_mean_free_path_along_best_axis_1e-16_ohm_m2": 14.5, "resistivity_times_mean_free_path_along_worst_axis_1e-16_ohm_m2": 17.7, "spin_polarisation_of_current_percent": -1}, "ground_state": {"method": "r²SCAN", "program": "dft", "energy_above_hull_meV_per_atom": 0, "magnetic_order": "ferromagnetic"}, "notes_on_the_results": {"notes": ["The plasma frequency is 4.07 eV along a, 3.84 along b and 3.81 along c, with a root mean square of 3.91.", "The resistivity times λ is 14.5 × 10⁻¹⁶ Ω m² along a, 17.7 along c and 17.7 along b, with a harmonic mean of 16.5.", "The mean plasma frequency is 2.75 eV for the majority spin and 2.78 eV for the minority spin, which add in squares. In these sums the two spins have 0.36 and 0.17 states per eV and atom, with root-mean-square velocities of 3.99 and 5.81 × 10⁵ m/s. With one relaxation time, the current's spin polarisation is 1%, in favour of the minority spin."]}, "run_times": {"this_property": ["r²SCAN single point with band energies, 6 runs (5 atoms, 1,152 k-points, spin-polarised): from 9 s (bands at 136 k-points) to 69 s (bands at 455 k-points) on 16 vCPUs, summing to 3.3 min.", "BoltzTraP2, band interpolation and Boltzmann transport, 3 runs (5 atoms, 9 bands): from 7 s (136 irreducible k-points) to 14 s (911 irreducible k-points) on 4 vCPUs (AMD EPYC), summing to 30 s.", "Together these used 55 vCPU-minutes."]}}